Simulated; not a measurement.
{"material": "I4/mmm Ba₂PbO₄(001) on I4/mmm Ca₄P₂O(001)", "family": "junctions of semiconductors and insulators", "design": {"substrate": "Ca4P2O", "film": "Ba2PbO4", "fit": 1}, "method": "One abrupt interface between two stoichiometric slabs in vacuum, at 0 K, with the film strained to the substrate. Indices are on the axes of each space group's standard setting. Each crystal was relaxed beforehand in r²SCAN+rVV10 in VASP. The learned potential PET-MAD ranked its faces and endings, and with D3 chose the arrangement, and but for magnetic metals and some other magnets set the film's thinning and inner displacements and each slab's far face, which DFT holds as they are. r²SCAN+rVV10 in our DFT code (PAW, 480 eV, dipole correction) relaxed up to 6 Å on each side of the interface, and the same atoms of each slab alone, for up to three pairs of endings. The values are those of the pair with the highest work of separation less the cost of its two cuts, which is the potential's less what the bare slabs gain in DFT. Band edges are those of the unstrained bulk crystals in HSE06, plus any spin–orbit shift from r²SCAN in VASP, lined up by the atoms' potentials in each slab's middle, and followed to the interface along any field there.", "check_against_measurements": {"summary": "The valence offsets were compared with published measurements on 103 pairs, whatever face was measured, and the conduction offsets on 40, many of them derived from measured gaps. They were 0.91 and 0.93 eV off (root mean square). Half of the valence offsets were within 0.38 eV, but 19 missed by over 1 eV, and the worst by 3.9 eV. Sorted afterwards, those with a face that is said to be made neutral by a partly filled plane, or with a warning of a field, did no better than predicting no change, and those with a gap of over 6 eV were about 1.2 eV off. The work and the dipole are unchecked. About a fifth of the library was added after this comparison: most of its magnets, ordered alloys and semimetals, every crystal of over 24 atoms, and those with Pr, Nd or a noble gas.", "properties": {"valence offset": {"bar": "missed, with a mean error in a change of 0.92 eV, against a bar of 0.35 and 1.76 for predicting no change", "least_change_taken_as_resolved": "0.95 eV"}, "conduction offset": {"bar": "missed, with a mean error in a change of 0.70 eV, against a bar of 0.35 and 1.42 for predicting no change", "least_change_taken_as_resolved": "0.95 eV"}}}, "known_limit": "Our DFT code often warns that a k-mesh, which is shifted off Γ, lacks the crystal's symmetry. For 107 bulk crystals with that warning, the HSE06 gaps were within 0.1 eV of VASP's. Its effect on the slabs is untested.", "warnings": ["Nothing tests how far the two crystals would react in time, or whether this interface could be grown. Other faces, endings or oxygen contents can give very different values."], "caution": "Some of these results are doubtful; see the notes after them.", "substrate": {"formula": "Ca4P2O", "space_group": "I4/mmm", "lattice_lengths_A": [4.483, 4.483, 15.008], "face": "(001)", "cells_in_the_ending": 1, "outer_planes_before_relaxing": "Ca, P at 0.6 Å, Ca₂O at 2.6 Å", "on_the_relaxed_bare_face": "each element's outermost atom lies at a depth of 0.0 Å for Ca, 0.4 Å for P and 2.5 Å for O", "hse06_gap_eV": 2.04, "r2scan_rvv10_gap_without_spin_orbit_coupling_eV": 1.58, "spin_orbit_coupling_included": false, "bare_ionisation_energy_eV": 3.94, "bare_electron_affinity_eV": 1.91}, "film": {"formula": "Ba2PbO4", "space_group": "I4/mmm", "lattice_lengths_A": [4.31, 4.31, 13.245], "face": "(001)", "cells_in_the_ending": 1, "outer_planes_before_relaxing": "BaO, PbO₂ at 2.2 Å", "on_the_relaxed_bare_face": "each element's outermost atom lies at a depth of 0.0 Å for O, 0.3 Å for Ba and 2.1 Å for Pb", "note": "The lattice lengths are the unstrained crystal's, and the bare levels the strained film's.", "hse06_gap_eV": 2.41, "r2scan_rvv10_gap_without_spin_orbit_coupling_eV": 1.74, "spin_orbit_coupling_included": true, "bare_ionisation_energy_eV": 4.89, "bare_electron_affinity_eV": 2.49}, "fit": "1 cell of Ba₂PbO₄(001) on 1 of Ca₄P₂O(001), with [100] along [010], in 20.1 Å² and 42 atoms; the film is strained by +4.0% and +4.0% in the plane and −2.3% along its normal", "values": {"valence_offset_eV": -2.27, "conduction_offset_eV": -1.9, "work_of_separation_J_per_m2": 1.66, "shortest_distance_across_A": 2.2, "interface_dipole_eV": -1.32, "alignment": "staggered (type II), with the lower conduction edge in Ba₂PbO₄ and the higher valence edge in Ca₄P₂O"}, "standard_errors": {"valence_offset_eV": 0.2, "conduction_offset_eV": 0.2, "interface_dipole_eV": 0.2}, "definitions": {"valence_offset_eV": "The film's valence edge less the substrate's.", "conduction_offset_eV": "The film's conduction edge less the substrate's.", "work_of_separation_J_per_m2": "The energy to part the interface into two relaxed slabs, with the film still strained.", "shortest_distance_across_A": "The shortest distance between an atom of the substrate and one of the film.", "interface_dipole_eV": "How far joining raises the film's levels against the substrate's, from where a common vacuum level puts them.", "standard_errors": "Rough allowances for tied endings, a field in a slab, charge in r²SCAN's bands or a semimetal's gap on the k-mesh. They aren't statistical, and leave out the method's own error."}, "search": ["the learned potential PET-MAD, with D3's dispersion, relaxed 32 placings, and has a work of separation of 1.91 J/m² for this one", "Ca₄P₂O ends, before relaxing and in one cell of its face, in Ca, P at 0.6 Å, Ca₂O at 2.6 Å", "Ba₂PbO₄ ends, before relaxing and in one cell of its face, in BaO, PbO₂ at 2.2 Å"], "other_endings": [], "bonding": "shortest distance across 2.20 Å (O–Ca, the film's atom first); contacts within 1.17 times their covalent radii and 0.7 Å of both atoms' shortest: O–Ca 5.0 per nm² at 2.20 Å, Ba–P 5.0 per nm² at 3.17 Å", "structure": {"cell_A": [[4.483, 0.0, 0.0], [0.0, 4.483, 0.0], [0.0, 0.0, 53.76]], "symbols": "Ca P Ca Ca O P Ca Ca P Ca Ca O P Ca Ca P Ca Ca O P Ca O Ba Pb O O Ba O O Ba Pb O O Ba O O Ba Pb O O Ba O", "substrate_atoms": 21, "positions_from_the_learned_potential_A": [[0.0, 0.01, 7.07], [2.24, 2.24, 7.52], [2.24, 4.48, 9.58], [4.48, 2.24, 9.58], [4.48, 4.48, 9.54], [2.24, 2.24, 11.64], [4.48, 4.48, 12.2], [2.24, 2.24, 14.5], [0.0, 0.0, 15.06], [0.0, 2.24, 17.1], [2.24, 0.0, 17.1], [2.24, 2.24, 17.1], [0.0, 0.0, 19.14], [2.24, 2.24, 19.7], [0.0, 0.0, 22.01], [2.24, 2.24, 22.57], [2.24, 4.48, 24.63], [4.48, 2.24, 24.61], [0.0, 4.48, 24.46], [2.24, 2.24, 26.64], [4.48, 0.0, 27.35], [4.47, 0.01, 46.69], [2.24, 2.24, 46.41], [4.48, 0.01, 44.6], [4.48, 2.25, 44.6], [2.23, 0.0, 44.61], [2.23, 2.24, 42.75], [4.48, 0.01, 42.48], [2.24, 2.25, 40.26], [4.48, 0.0, 39.97], [2.24, 2.25, 38.14], [2.24, 0.0, 38.14], [4.48, 2.24, 38.14], [4.48, 0.0, 36.3], [2.24, 2.25, 36.01], [0.0, 0.01, 33.78], [2.23, 2.24, 33.55], [4.48, 0.01, 31.65], [4.48, 2.25, 31.61], [2.24, 0.0, 31.61], [2.23, 2.24, 29.89], [0.0, 0.01, 29.49]], "relaxed_positions_A": [[0.0, 0.01, 7.07], [2.24, 2.24, 7.52], [2.24, 4.48, 9.58], [4.48, 2.24, 9.58], [4.48, 4.48, 9.54], [2.24, 2.24, 11.64], [4.48, 4.48, 12.2], [2.24, 2.24, 14.5], [0.0, 0.0, 15.06], [0.0, 2.24, 17.1], [2.24, 0.0, 17.1], [2.24, 2.24, 17.1], [0.0, 0.0, 19.14], [2.24, 2.24, 19.7], [0.0, 0.0, 22.01], [2.24, 2.24, 22.57], [2.24, 4.48, 24.61], [4.48, 2.24, 24.61], [-0.0, 4.48, 24.56], [2.24, 2.24, 26.64], [4.48, 0.0, 27.26], [4.47, 0.01, 46.62], [2.24, 2.24, 46.34], [4.48, 0.01, 44.53], [4.48, 2.25, 44.54], [2.24, 0.0, 44.54], [2.23, 2.24, 42.69], [4.48, 0.01, 42.41], [2.24, 2.24, 40.2], [4.48, 0.0, 39.91], [2.24, 2.24, 38.07], [2.24, 0.0, 38.07], [4.48, 2.24, 38.07], [4.48, 0.0, 36.24], [2.24, 2.24, 35.95], [0.0, 0.01, 33.73], [2.23, 2.24, 33.45], [4.48, 0.0, 31.6], [4.48, 2.24, 31.6], [2.24, 0.0, 31.6], [2.24, 2.24, 29.81], [0.0, 0.01, 29.46]], "largest_force_eV_per_A": 0.052}, "notes_on_the_results": {"warnings": ["The slab of Ca₄P₂O carries a field, by which its levels are put 0.15 eV higher at the interface than in its middle. The values are less sure for that.", "In r²SCAN's narrower gaps the two crystals' bands overlap, so charge that passes between them may make the offsets too small."]}, "run_times": ["structure search with the learned potential PET-MAD and D3 (42 atoms): 85 s on 16 vCPUs (AMD EPYC).", "r²SCAN+rVV10 potentials and edges of a bulk crystal in our DFT code, 2 runs (7 atoms): 5 to 9 s each on 16 vCPUs (AMD EPYC, Intel Xeon).", "HSE06 band edges of a bulk crystal in our DFT code, 2 runs (7 atoms): 6 to 12 s each on 16 vCPUs (AMD EPYC, Intel Xeon).", "r²SCAN+rVV10 relaxation of a slab in our DFT code, 3 runs (21 to 42 atoms): 43 to 105 s each on 16 vCPUs (AMD EPYC, Intel Xeon).", "r²SCAN+rVV10 single point of a slab in our DFT code, 3 runs (21 to 42 atoms): 14 to 56 s each on 16 vCPUs (AMD EPYC, Intel Xeon)."]}